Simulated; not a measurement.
{"reaction": "WF5I + HI → WF4I2 + HF", "what": "Protolysis in the gas: the I of HI takes the place of F on W, and that leaves with its H.", "about": "One reaction of two uncharged molecules in the gas. The first is a precursor for atomic layer or chemical vapour deposition, a fragment of one or the product of its earlier exchanges, and the other a co-reactant, etchant, by-product or radical that it may meet. Such reactions run where doses overlap, and are only analogues of those on a surface. The reaction was listed by rule, so the same pair may react faster in another way, and its molecules may never have been made. Each is taken as a monomer, though some, such as BH3 and many of Al's, dimerise. Formulas show which atoms are joined, and no multiple bonds.", "method": {"program": "PySCF 2.15.1, in Gaussian basis sets with density fitting. Elements beyond Kr have scalar-relativistic core potentials, and lighter ones no relativity.", "search": "The learned potential OrbMol-v2 searched each molecule's shapes, conformers and spins. It sought the path from random guesses with the bonds half made, and by drawing the free molecules together, and followed each saddle down on both sides. Isomers of one complex are taken to interconvert freely.", "structures": "The lowest few forms of each molecule and the lowest path's saddles were relaxed in ωB97X-D3(BJ), in def2-TZVP with def2-SVP on C and H. So were that path's intermediates, and the reactants' complex and the deepest one where the potential binds them by over 34 kJ/mol, in one whole spin. That functional also gave the harmonic vibrations (by finite differences), the dipoles, the Mayer bond orders and the Hirshfeld charges, whose free atoms are spherical, spin-restricted Hartree–Fock ones.", "energies": "Single points on those structures in def2-TZVPD, with no counterpoise correction. ωB97M-V is the main method, and each molecule has the spin that is lowest in it. Open shells are unrestricted, and so is a singlet saddle, pair's complex or molecule with a partly filled d shell, where ωB97X-D3(BJ) finds that lower. Those states were tested for stability only in that functional, from which the others start. The d⁰ molecules of Cr, Ru and Os were tested too, unless a doubt says otherwise, but are taken as open shells only where all four functionals prefer that by 8 kJ/mol or more, since exact exchange favours it. Other singlet molecules are restricted and untested. r²SCAN has no exact exchange, and usually puts barriers too low. Spin–orbit coupling is left out, but for the levels of free O, OH and halogen atoms, which are from separate first-order PBE0 runs in our DFT code.", "CCSD(T)": "On restricted Hartree–Fock orbitals with a frozen core, in def2-TZVPP, plus MP2's change on going to def2-QZVPP. It isn't extrapolated to a complete basis. Transition metals' outer s and p shells, and the d shells of Ga to Br and In to I, are correlated in these valence bases with no counterpoise correction, which overbinds their saddles and complexes (by up to 26 kJ/mol, or 39%, in a few tests in MP2).", "thermal_terms": "Ideal gases at 1 bar, of rigid rotors with unscaled harmonic vibrations, each in one conformer. The entropy of modes under about 100 cm⁻¹ is damped by Grimme's formula. All the methods share these terms.", "rates": "Transition-state theory from the free reactants over each saddle, with Eckart's tunnelling. That is in series with their meeting, as hard spheres 5 Å across, and with the products' parting, by detailed balance with such a meeting (or for a single product, with its falling apart at kT/h). They're forward rates, in the limit of high pressure, with any complex in a steady state. An error of 10 kJ/mol changes one eightfold at 300 °C. The shared entropies' error can be tenfold too, and isn't in the spread."}, "known_errors": ["Against measurements on small molecules, ωB97M-V missed three of our five marks. Its reaction enthalpies are off by 7 kJ/mol on average (8%) in 27 cases with no transition metal, which passed, and by 20 (24%) in 14 with one, which missed. Its 16 rates of abstraction are off threefold on average, which passed. Its 12 other rates are off twentyfold, and their changes between like cases by 106%, which missed. The worst are its only two of transition metals: Ti(NMe2)4 with NH3 is ten million times too slow, for no known reason, and Fe(CO)4 with H2, which changes spin, 20,000 times too fast. Its 20 activation energies are off by 7 kJ/mol (42%), which missed. In that order CCSD(T), which lacks that Ti case, is off by 6%, 16%, elevenfold, eightfold and 21%. Four more cases have no calculated rate. Nearly all the rates are of silanes and germanes, and none is of Mo, W, Ru, Rh or Ir, nor of an exchange between centres, a silylation, an addition to an oxo or a transfer of O.", "In 47 random cases with a rate, most of them small, a separate search from other random starts gave one over ten times higher in 1 (2%), by 300,000 times, and over ten times lower in 2.", "DFT refines only the potential's lowest saddle for a stage, unless that fails. "], "molecules": {"WF5I": {"spin": "singlet", "reacting_bonds": ["W–F 1.84 Å, order 1.09"], "charges_e": ["W +0.85"], "dipole_D": 1.58, "symmetry_number": 4}, "HI": {"spin": "singlet", "reacting_bonds": ["H–I 1.61 Å, order 0.99"], "dipole_D": 0.51, "symmetry_number": 1}, "WF4I2": {"spin": "singlet", "reacting_bonds": ["W–I 2.62 Å, order 1.11"], "charges_e": ["W +0.73"], "dipole_D": 0.0, "symmetry_number": 8}, "HF": {"spin": "singlet", "reacting_bonds": ["H–F 0.93 Å, order 0.97"], "dipole_D": 1.9, "symmetry_number": 1}}, "reaction_enthalpy_at_298_K_kJ_mol": {"ωB97M-V": 48.8, "PW6B95-D3(BJ)": 28.8, "PBE0-D3(BJ)": 28.1, "r²SCAN-D4": 40.2, "CCSD(T)": 32.5, "range": "20.7 kJ/mol, 58% of their mean size", "signs": "agree"}, "of_which_zero_point_kJ_mol": 5.4, "reaction_entropy_at_298_K_J_mol_K": -12.4, "ωB97M-V_reaction_free_energy_at_1_bar_kJ_mol": {"100 °C": 53.7, "200 °C": 55.4, "300 °C": 57.0, "400 °C": 58.7}, "paths": [{"whole_spin": "singlet", "tries": 192, "path": "The lowest found. A lower one may exist.", "stages": [{"saddle_between": "the reactants' complex and the products' complex, by descents in DFT", "imaginary_mode_cm-1": "766i", "enthalpy_over_the_free_reactants_at_298_K_kJ_mol": {"ωB97M-V": 106.2, "PW6B95-D3(BJ)": 98.9, "PBE0-D3(BJ)": 96.4, "r²SCAN-D4": 93.3, "CCSD(T)": 102.5, "range": "12.9 kJ/mol, 13% of their mean size", "signs": "agree"}, "of_which_zero_point_kJ_mol": 0.3, "entropy_at_298_K_J_mol_K": -146.0, "parting": ["W–F 2.06 Å, order 0.60", "H–I 1.74 Å, order 0.68"], "forming": ["W–I 3.07 Å, order 0.47", "H–F 1.30 Å, order 0.26"], "charge_on_the_first_reactants_atoms_e": -0.07, "structure_Å": "W 0.00 0.00 0.00; F -1.05 0.43 -1.46; F 0.28 -1.67 -0.68; F 1.61 0.05 0.91; F -0.23 -1.02 1.77; F -0.74 1.37 0.95; I 1.63 1.38 -1.58; I -2.78 -1.19 0.48; H -1.47 -1.36 1.62"}]}], "rates": {"°C": [100, 200, 300, 400], "log10_rate_constant_cm3_per_molecule_and_s": {"ωB97M-V": [-28.8, -25.6, -23.5, -21.9], "PW6B95-D3(BJ)": [-27.8, -24.8, -22.8, -21.4], "PBE0-D3(BJ)": [-27.4, -24.5, -22.6, -21.2], "r²SCAN-D4": [-27.0, -24.2, -22.3, -20.9], "CCSD(T)": [-28.3, -25.2, -23.1, -21.7], "range": [1.8, 1.4, 1.2, 1.0]}, "ωB97M-V_log10_chance_per_collision": [-19.1, -16.0, -13.9, -12.4], "ωB97M-V_limited_at_300_°C_by": "a saddle", "ωB97M-V_tunnelling_factor_at_the_highest_saddle": [1.5, 1.3, 1.2, 1.1]}, "doubts": ["Some of these results are doubtful; see the notes after them."], "notes_on_the_results": {"doubts": ["On the potential the singlet saddle's descent towards the products stops in a strained form, about 40 kJ/mol over them. The way between the two wasn't sought, so the barrier may be higher."]}, "run_times": ["search over shapes, conformers and spins, with the learned potential OrbMol-v2, 4 runs (2 to 7 atoms): 7 to 23 s each on 4 vCPUs (AMD EPYC, Intel Xeon).", "ωB97X-D3(BJ) relaxations and vibrations, and single points in four functionals, in PySCF, 2 runs (7 atoms): 457 to 894 s each on 8 vCPUs (AMD EPYC, Intel Xeon).", "ωB97X-D3(BJ) relaxations and vibrations, and single points in four functionals, in PySCF, 2 runs (2 atoms): 10 to 11 s each on 4 vCPUs (AMD EPYC).", "search for a reaction's path, with the learned potential OrbMol-v2, 2 runs (9 atoms): 187 to 302 s each on 16 vCPUs (AMD EPYC).", "ωB97X-D3(BJ) saddle search and vibrations, and single points in four functionals, in PySCF (9 atoms): 1,834 s on 16 vCPUs (AMD EPYC).", "CCSD(T) in a triple-zeta basis, and MP2 in that and a quadruple-zeta one, in PySCF (9 atoms): 3,953 s on 32 vCPUs (AMD EPYC).", "CCSD(T) in a triple-zeta basis, and MP2 in that and a quadruple-zeta one, in PySCF, 2 runs (7 atoms): 987 to 1,739 s each on 16 vCPUs (AMD EPYC, Intel Xeon).", "CCSD(T) in a triple-zeta basis, and MP2 in that and a quadruple-zeta one, in PySCF, 2 runs (2 atoms): 4 to 5 s each on 4 vCPUs (AMD EPYC)."]}